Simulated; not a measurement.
{"material": "P-3m1 ZrS₂(0001) on P4₂/mmc PtS(110)", "family": "junctions of semiconductors and insulators", "design": {"substrate": "PtS", "film": "ZrS2", "fit": 1}, "method": "One abrupt interface between two stoichiometric slabs in vacuum, at 0 K, with the film strained to the substrate. Indices are on the axes of each space group's standard setting. Each crystal was relaxed beforehand in r²SCAN+rVV10 in VASP. The learned potential PET-MAD ranked its faces and endings, and with D3 chose the arrangement, and but for magnetic metals and some other magnets set the film's thinning and inner displacements and each slab's far face, which DFT holds as they are. r²SCAN+rVV10 in our DFT code (PAW, 480 eV, dipole correction) relaxed up to 6 Å on each side of the interface, and the same atoms of each slab alone, for up to three pairs of endings. The values are those of the pair with the highest work of separation less the cost of its two cuts, which is the potential's less what the bare slabs gain in DFT. Band edges are those of the unstrained bulk crystals in HSE06, plus any spin–orbit shift from r²SCAN in VASP, lined up by the atoms' potentials in each slab's middle, and followed to the interface along any field there.", "check_against_measurements": {"summary": "The valence offsets were compared with published measurements on 103 pairs, whatever face was measured, and the conduction offsets on 40, many of them derived from measured gaps. They were 0.91 and 0.93 eV off (root mean square). Half of the valence offsets were within 0.38 eV, but 19 missed by over 1 eV, and the worst by 3.9 eV. Sorted afterwards, those with a face that is said to be made neutral by a partly filled plane, or with a warning of a field, did no better than predicting no change, and those with a gap of over 6 eV were about 1.2 eV off. The work and the dipole are unchecked. About a fifth of the library was added after this comparison: most of its magnets, ordered alloys and semimetals, every crystal of over 24 atoms, and those with Pr, Nd or a noble gas.", "properties": {"valence offset": {"bar": "missed, with a mean error in a change of 0.92 eV, against a bar of 0.35 and 1.76 for predicting no change", "least_change_taken_as_resolved": "0.95 eV"}, "conduction offset": {"bar": "missed, with a mean error in a change of 0.70 eV, against a bar of 0.35 and 1.42 for predicting no change", "least_change_taken_as_resolved": "0.95 eV"}}}, "warnings": ["Nothing tests how far the two crystals would react in time, or whether this interface could be grown. Other faces, endings or oxygen contents can give very different values."], "caution": "Some of these results are doubtful; see the notes after them.", "substrate": {"formula": "PtS", "space_group": "P4_2/mmc", "lattice_lengths_A": [3.476, 3.476, 6.121], "face": "(110)", "cells_in_the_ending": 1, "outer_planes_before_relaxing": "Pt, S₂ at 1.2 Å, Pt₂ at 2.5 Å (the cut goes through a plane of Pt₂, and leaves it partly filled, with Pt)", "on_the_relaxed_bare_face": "each element's outermost atom lies at a depth of 0.0 Å for Pt and 0.0 Å for S", "hse06_gap_eV": 1.57, "r2scan_rvv10_gap_without_spin_orbit_coupling_eV": 0.8, "spin_orbit_coupling_included": true, "bare_ionisation_energy_eV": 6.25, "bare_electron_affinity_eV": 4.69}, "film": {"formula": "ZrS2", "space_group": "P-3m1", "lattice_lengths_A": [3.678, 3.678, 5.856], "face": "(0001)", "cells_in_the_ending": 1, "outer_planes_before_relaxing": "S, Zr at 1.4 Å, S at 2.9 Å", "on_the_relaxed_bare_face": "each element's outermost atom lies at a depth of 0.0 Å for S and 1.5 Å for Zr", "note": "The lattice lengths are the unstrained crystal's, and the bare levels the strained film's.", "hse06_gap_eV": 1.67, "r2scan_rvv10_gap_without_spin_orbit_coupling_eV": 1.17, "spin_orbit_coupling_included": true, "bare_ionisation_energy_eV": 6.79, "bare_electron_affinity_eV": 5.12}, "fit": "8 cells of ZrS₂(0001) on 3 of PtS(110), with [1-100] along [001], in 90.3 Å² and 204 atoms; the film is strained by +0.3% and −3.9% in the plane and +2.1% along its normal", "values": {"valence_offset_eV": -1.04, "conduction_offset_eV": -0.94, "work_of_separation_J_per_m2": 0.52, "shortest_distance_across_A": 2.4, "interface_dipole_eV": -0.5, "alignment": "staggered (type II), with the lower conduction edge in ZrS₂ and the higher valence edge in PtS"}, "standard_errors": {}, "definitions": {"valence_offset_eV": "The film's valence edge less the substrate's.", "conduction_offset_eV": "The film's conduction edge less the substrate's.", "work_of_separation_J_per_m2": "The energy to part the interface into two relaxed slabs, with the film still strained.", "shortest_distance_across_A": "The shortest distance between an atom of the substrate and one of the film.", "interface_dipole_eV": "How far joining raises the film's levels against the substrate's, from where a common vacuum level puts them."}, "search": ["the learned potential PET-MAD, with D3's dispersion, relaxed 32 placings, and has a work of separation of 0.73 J/m² for this one", "PtS ends, before relaxing and in one cell of its face, in Pt, S₂ at 1.2 Å, Pt₂ at 2.5 Å (the cut goes through a plane of Pt₂, and leaves it partly filled, with Pt)", "ZrS₂ ends, before relaxing and in one cell of its face, in S, Zr at 1.4 Å, S at 2.9 Å"], "other_endings": [], "bonding": "shortest distance across 2.40 Å (S–Pt, the film's atom first); contacts within 1.17 times their covalent radii and 0.7 Å of both atoms' shortest: S–Pt 6.6 per nm² at 2.40–2.54 Å, Zr–Pt 2.2 per nm² at 2.89–2.92 Å", "structure": {"cell_A": [[0.0, 6.121, 0.0], [-14.749, 0.0, 0.0], [0.0, 0.0, 57.6]], "symbols": "Pt S S Pt Pt S S Pt Pt S S Pt Pt S S Pt Pt S S Pt Pt S S Pt Pt S S Pt Pt S S Pt Pt S S Pt Pt S S Pt Pt S S Pt Pt S S Pt Pt S S Pt Pt S S Pt Pt S S Pt Pt S S Pt Pt S S Pt Pt S S Pt Pt S S Pt Pt S S Pt Pt S S Pt Pt S S Pt Pt S S Pt Pt S S Pt Pt S S Pt Pt S S Pt Pt S S Pt S Zr S S Zr S S Zr S S Zr S S Zr S S Zr S S Zr S S Zr S S Zr S S Zr S S Zr S S Zr S S Zr S S Zr S S Zr S S Zr S S Zr S S Zr S S Zr S S Zr S S Zr S S Zr S S Zr S S Zr S S Zr S S Zr S S Zr S S Zr S S Zr S S Zr S S Zr S S Zr S", "substrate_atoms": 108, "positions_from_the_learned_potential_A": [[-6.53, 5.68, 7.08], [-10.04, 1.29, 7.15], [-9.65, 4.38, 7.16], [-8.7, 6.05, 8.52], [-6.08, 2.95, 8.41], [-7.42, 1.51, 9.69], [-7.32, 4.54, 9.71], [-6.13, 6.11, 10.9], [-8.59, 3.05, 10.94], [-9.83, 1.53, 12.14], [-9.83, 4.59, 12.14], [-8.6, 0.0, 13.37], [-6.15, 3.06, 13.37], [-7.37, 1.53, 14.6], [-7.37, 4.59, 14.6], [-6.15, 0.0, 15.83], [-8.6, 3.06, 15.83], [-9.83, 1.53, 17.06], [-9.83, 4.59, 17.06], [-8.6, 0.0, 18.29], [-6.15, 3.06, 18.29], [-7.37, 1.53, 19.51], [-7.37, 4.59, 19.51], [-6.15, 0.0, 20.74], [-8.6, 3.06, 20.74], [-9.83, 1.53, 21.97], [-9.83, 4.59, 21.97], [-8.59, 6.12, 23.18], [-6.15, 3.07, 23.21], [-7.44, 1.56, 24.42], [-7.4, 4.6, 24.45], [-6.21, 0.07, 25.7], [-8.76, 3.08, 25.58], [-10.02, 1.63, 26.87], [-9.8, 4.63, 26.88], [-6.05, 3.15, 28.2], [-1.62, 5.68, 7.08], [-5.12, 1.29, 7.15], [-4.73, 4.38, 7.16], [-3.78, 6.05, 8.52], [-1.17, 2.95, 8.41], [-2.5, 1.51, 9.69], [-2.41, 4.54, 9.71], [-1.21, 6.11, 10.9], [-3.67, 3.05, 10.94], [-4.92, 1.53, 12.14], [-4.92, 4.59, 12.14], [-3.69, 0.0, 13.37], [-1.23, 3.06, 13.37], [-2.46, 1.53, 14.6], [-2.46, 4.59, 14.6], [-1.23, 0.0, 15.83], [-3.69, 3.06, 15.83], [-4.92, 1.53, 17.06], [-4.92, 4.59, 17.06], [-3.69, 0.0, 18.29], [-1.23, 3.06, 18.29], [-2.46, 1.53, 19.51], [-2.46, 4.59, 19.51], [-1.23, 0.0, 20.74], [-3.69, 3.06, 20.74], [-4.92, 1.53, 21.97], [-4.92, 4.59, 21.97], [-3.65, 0.01, 23.17], [-1.22, 3.07, 23.23], [-2.5, 1.57, 24.45], [-2.45, 4.62, 24.44], [-1.27, 0.06, 25.71], [-3.84, 3.12, 25.55], [-4.95, 1.62, 26.87], [-4.99, 4.64, 26.84], [-0.69, 3.3, 28.32], [-11.45, 5.68, 7.08], [-0.2, 1.29, 7.15], [-14.57, 4.38, 7.16], [-13.61, 6.05, 8.52], [-11.0, 2.95, 8.41], [-12.33, 1.51, 9.69], [-12.24, 4.54, 9.71], [-11.04, 6.11, 10.9], [-13.5, 3.05, 10.94], [0.0, 1.53, 12.14], [0.0, 4.59, 12.14], [-13.52, 0.0, 13.37], [-11.06, 3.06, 13.37], [-12.29, 1.53, 14.6], [-12.29, 4.59, 14.6], [-11.06, 0.0, 15.83], [-13.52, 3.06, 15.83], [-14.75, 1.53, 17.06], [-14.75, 4.59, 17.06], [-13.52, 0.0, 18.29], [-11.06, 3.06, 18.29], [-12.29, 1.53, 19.51], [-12.29, 4.59, 19.51], [-11.06, 0.0, 20.74], [-13.52, 3.06, 20.74], [0.0, 1.53, 21.97], [0.0, 4.59, 21.97], [-13.47, 6.11, 23.14], [-11.04, 3.05, 23.2], [-12.29, 1.52, 24.39], [-12.27, 4.59, 24.38], [-11.09, 0.01, 25.68], [-13.59, 3.07, 25.51], [-0.03, 1.63, 26.86], [-14.55, 4.72, 26.75], [-11.14, 3.23, 28.13], [-7.25, 0.63, 50.52], [-5.41, 5.75, 49.04], [-5.41, 1.7, 47.58], [-7.25, 0.71, 44.64], [-5.41, 5.82, 43.16], [-5.41, 1.76, 41.69], [-7.25, 0.71, 38.66], [-5.41, 5.82, 37.18], [-5.41, 1.76, 35.71], [-7.35, 0.7, 32.82], [-5.4, 5.89, 31.46], [-5.4, 1.82, 30.03], [-10.94, 0.63, 50.52], [-9.1, 5.75, 49.04], [-9.1, 1.7, 47.58], [-10.94, 0.71, 44.64], [-9.09, 5.82, 43.16], [-9.09, 1.76, 41.69], [-10.94, 0.71, 38.66], [-9.09, 5.82, 37.18], [-9.09, 1.76, 35.71], [-10.94, 0.8, 32.57], [-9.05, 5.87, 31.19], [-8.88, 1.81, 29.81], [-9.09, 3.69, 50.52], [-7.26, 2.69, 49.04], [-7.25, 4.76, 47.58], [-9.09, 3.77, 44.64], [-7.25, 2.76, 43.16], [-7.25, 4.82, 41.69], [-9.09, 3.77, 38.66], [-7.25, 2.76, 37.18], [-7.25, 4.82, 35.71], [-9.21, 3.85, 32.71], [-7.27, 2.82, 31.47], [-7.11, 4.82, 29.77], [-14.62, 0.63, 50.52], [-12.79, 5.75, 49.04], [-12.78, 1.7, 47.58], [-14.63, 0.71, 44.64], [-12.78, 5.82, 43.16], [-12.78, 1.76, 41.69], [-14.63, 0.71, 38.66], [-12.78, 5.82, 37.18], [-12.78, 1.76, 35.71], [-14.55, 0.9, 32.67], [-12.81, 5.94, 31.19], [-12.72, 1.88, 29.57], [-12.78, 3.69, 50.52], [-10.94, 2.69, 49.04], [-10.94, 4.76, 47.58], [-12.78, 3.77, 44.64], [-10.94, 2.76, 43.16], [-10.94, 4.82, 41.69], [-12.78, 3.77, 38.66], [-10.94, 2.76, 37.18], [-10.94, 4.82, 35.71], [-12.75, 3.85, 32.55], [-10.88, 2.84, 31.04], [-11.01, 5.03, 29.66], [-3.56, 0.63, 50.52], [-1.72, 5.75, 49.04], [-1.72, 1.7, 47.58], [-3.56, 0.71, 44.64], [-1.72, 5.82, 43.16], [-1.72, 1.76, 41.69], [-3.56, 0.71, 38.66], [-1.72, 5.82, 37.18], [-1.72, 1.76, 35.71], [-3.58, 0.81, 32.91], [-1.78, 5.97, 31.45], [-1.89, 1.87, 29.83], [-1.72, 3.69, 50.52], [-14.63, 2.69, 49.04], [-14.63, 4.76, 47.58], [-1.72, 3.77, 44.64], [-14.63, 2.76, 43.16], [-14.63, 4.82, 41.69], [-1.72, 3.77, 38.66], [-14.63, 2.76, 37.18], [-14.63, 4.82, 35.71], [-1.59, 3.86, 32.79], [-14.62, 2.9, 31.1], [-0.07, 5.08, 29.78], [-5.41, 3.69, 50.52], [-3.57, 2.69, 49.04], [-3.57, 4.76, 47.58], [-5.41, 3.77, 44.64], [-3.56, 2.76, 43.16], [-3.56, 4.82, 41.69], [-5.41, 3.77, 38.66], [-3.56, 2.76, 37.18], [-3.56, 4.82, 35.71], [-5.44, 3.85, 32.93], [-3.57, 2.93, 31.52], [-3.58, 4.92, 29.98]], "relaxed_positions_A": [[-6.53, 5.68, 7.08], [-10.04, 1.29, 7.15], [-9.65, 4.38, 7.16], [-8.7, 6.05, 8.52], [-6.08, 2.95, 8.41], [-7.42, 1.51, 9.69], [-7.32, 4.54, 9.71], [-6.13, 6.11, 10.9], [-8.59, 3.05, 10.94], [-9.83, 1.53, 12.14], [-9.83, 4.59, 12.14], [-8.6, 0.0, 13.37], [-6.15, 3.06, 13.37], [-7.37, 1.53, 14.6], [-7.37, 4.59, 14.6], [-6.15, 0.0, 15.83], [-8.6, 3.06, 15.83], [-9.83, 1.53, 17.06], [-9.83, 4.59, 17.06], [-8.6, 0.0, 18.29], [-6.15, 3.06, 18.29], [-7.37, 1.53, 19.51], [-7.37, 4.59, 19.51], [-6.15, 0.0, 20.74], [-8.6, 3.06, 20.74], [-9.83, 1.53, 21.97], [-9.83, 4.59, 21.97], [-8.59, 6.12, 23.19], [-6.15, 3.06, 23.22], [-7.42, 1.55, 24.43], [-7.38, 4.59, 24.45], [-6.18, 0.05, 25.7], [-8.72, 3.07, 25.61], [-10.02, 1.62, 26.9], [-9.78, 4.62, 26.9], [-6.22, 3.17, 28.12], [-1.62, 5.68, 7.08], [-5.12, 1.29, 7.15], [-4.73, 4.38, 7.16], [-3.78, 6.05, 8.52], [-1.17, 2.95, 8.41], [-2.5, 1.51, 9.69], [-2.41, 4.54, 9.71], [-1.21, 6.11, 10.9], [-3.67, 3.05, 10.94], [-4.92, 1.53, 12.14], [-4.92, 4.59, 12.14], [-3.69, 0.0, 13.37], [-1.23, 3.06, 13.37], [-2.46, 1.53, 14.6], [-2.46, 4.59, 14.6], [-1.23, 0.0, 15.83], [-3.69, 3.06, 15.83], [-4.92, 1.53, 17.06], [-4.92, 4.59, 17.06], [-3.69, 0.0, 18.29], [-1.23, 3.06, 18.29], [-2.46, 1.53, 19.51], [-2.46, 4.59, 19.51], [-1.23, 0.0, 20.74], [-3.69, 3.06, 20.74], [-4.92, 1.53, 21.97], [-4.92, 4.59, 21.97], [-3.66, 0.01, 23.19], [-1.22, 3.07, 23.23], [-2.51, 1.57, 24.46], [-2.45, 4.62, 24.45], [-1.25, 0.07, 25.71], [-3.83, 3.12, 25.59], [-5.0, 1.64, 26.9], [-4.96, 4.65, 26.9], [-0.76, 3.34, 28.28], [-11.45, 5.68, 7.08], [-0.2, 1.29, 7.15], [-14.57, 4.38, 7.16], [-13.61, 6.05, 8.52], [-11.0, 2.95, 8.41], [-12.33, 1.51, 9.69], [-12.24, 4.54, 9.71], [-11.04, 6.11, 10.9], [-13.5, 3.05, 10.94], [0.0, 1.53, 12.14], [0.0, 4.59, 12.14], [-13.52, 0.0, 13.37], [-11.06, 3.06, 13.37], [-12.29, 1.53, 14.6], [-12.29, 4.59, 14.6], [-11.06, 0.0, 15.83], [-13.52, 3.06, 15.83], [-14.75, 1.53, 17.06], [-14.75, 4.59, 17.06], [-13.52, 0.0, 18.29], [-11.06, 3.06, 18.29], [-12.29, 1.53, 19.51], [-12.29, 4.59, 19.51], [-11.06, 0.0, 20.74], [-13.52, 3.06, 20.74], [0.0, 1.53, 21.97], [0.0, 4.59, 21.97], [-13.48, 6.11, 23.16], [-11.04, 3.05, 23.19], [-12.29, 1.51, 24.4], [-12.26, 4.58, 24.39], [-11.07, 0.0, 25.68], [-13.58, 3.07, 25.53], [-0.05, 1.64, 26.9], [-14.52, 4.73, 26.76], [-11.2, 3.26, 28.08], [-7.27, 0.68, 50.53], [-5.43, 5.8, 49.06], [-5.43, 1.74, 47.59], [-7.27, 0.75, 44.65], [-5.43, 5.87, 43.17], [-5.43, 1.81, 41.7], [-7.27, 0.75, 38.67], [-5.43, 5.87, 37.19], [-5.43, 1.81, 35.72], [-7.37, 0.75, 32.8], [-5.43, 5.95, 31.39], [-5.39, 1.92, 30.0], [-10.96, 0.68, 50.53], [-9.12, 5.8, 49.06], [-9.12, 1.74, 47.59], [-10.96, 0.75, 44.65], [-9.12, 5.87, 43.17], [-9.12, 1.81, 41.7], [-10.96, 0.75, 38.67], [-9.12, 5.87, 37.19], [-9.12, 1.81, 35.72], [-10.96, 0.87, 32.56], [-9.09, 5.94, 31.19], [-8.89, 1.85, 29.77], [-9.12, 3.74, 50.53], [-7.28, 2.74, 49.06], [-7.28, 4.81, 47.59], [-9.12, 3.81, 44.65], [-7.27, 2.81, 43.17], [-7.27, 4.87, 41.7], [-9.12, 3.81, 38.67], [-7.27, 2.81, 37.19], [-7.27, 4.87, 35.72], [-9.22, 3.89, 32.67], [-7.28, 2.87, 31.4], [-7.16, 4.89, 29.74], [-14.65, 0.68, 50.53], [-12.81, 5.8, 49.06], [-12.81, 1.74, 47.59], [-14.65, 0.75, 44.65], [-12.8, 5.87, 43.17], [-12.8, 1.81, 41.7], [-14.65, 0.75, 38.67], [-12.8, 5.87, 37.19], [-12.8, 1.81, 35.72], [-14.59, 0.96, 32.65], [-12.82, 5.99, 31.21], [-12.75, 1.9, 29.54], [-12.8, 3.74, 50.53], [-10.96, 2.74, 49.06], [-10.96, 4.81, 47.59], [-12.8, 3.81, 44.65], [-10.96, 2.81, 43.17], [-10.96, 4.87, 41.7], [-12.8, 3.81, 38.67], [-10.96, 2.81, 37.19], [-10.96, 4.87, 35.72], [-12.77, 3.88, 32.51], [-10.9, 2.9, 30.96], [-11.04, 5.09, 29.63], [-3.58, 0.68, 50.53], [-1.75, 5.8, 49.06], [-1.74, 1.74, 47.59], [-3.59, 0.75, 44.65], [-1.74, 5.87, 43.17], [-1.74, 1.81, 41.7], [-3.59, 0.75, 38.67], [-1.74, 5.87, 37.19], [-1.74, 1.81, 35.72], [-3.6, 0.85, 32.89], [-1.8, 6.01, 31.41], [-1.95, 1.92, 29.8], [-1.74, 3.74, 50.53], [-14.65, 2.74, 49.06], [-14.65, 4.81, 47.59], [-1.74, 3.81, 44.65], [-14.65, 2.81, 43.17], [-14.65, 4.87, 41.7], [-1.74, 3.81, 38.67], [-14.65, 2.81, 37.19], [-14.65, 4.87, 35.72], [-1.6, 3.91, 32.76], [-14.66, 2.94, 31.02], [-0.07, 5.14, 29.75], [-5.43, 3.74, 50.53], [-3.59, 2.74, 49.06], [-3.59, 4.81, 47.59], [-5.43, 3.81, 44.65], [-3.59, 2.81, 43.17], [-3.59, 4.87, 41.7], [-5.43, 3.81, 38.67], [-3.59, 2.81, 37.19], [-3.59, 4.87, 35.72], [-5.49, 3.92, 32.91], [-3.62, 2.97, 31.53], [-3.61, 4.95, 29.96]], "largest_force_eV_per_A": 0.058}, "notes_on_the_results": {"warnings": ["PtS's bare levels, and so the dipole, are those of its partly filled plane, and may be far from a real surface's. So may the line-up, where the crystals hardly bond.", "Alone, the slab of PtS has rearranged, moving an atom of Pt by 1.2 Å. Its bare levels are that slab's, and the work is measured against it."]}, "run_times": ["structure search with the learned potential PET-MAD and D3 (204 atoms): 304 s on 16 vCPUs (AMD EPYC).", "r²SCAN+rVV10 potentials and edges of a bulk crystal in our DFT code, 2 runs (3 to 4 atoms): 8 to 11 s each on 16 vCPUs (Intel Xeon).", "HSE06 band edges of a bulk crystal in our DFT code, 2 runs (3 to 4 atoms): 8 s each on 16 vCPUs (AMD EPYC, Intel Xeon).", "r²SCAN+rVV10 relaxation of a slab in our DFT code, 3 runs (96 to 204 atoms): 63 to 1,310 s each on 16 vCPUs (Intel Xeon).", "r²SCAN+rVV10 single point of a slab in our DFT code, 3 runs (96 to 204 atoms): 34 to 521 s each on 16 vCPUs (Intel Xeon)."]}